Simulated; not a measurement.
{"formula": "Fr2AgIrF6", "space_group": "Fm-3m", "property": "relaxed structure and formation energy", "method": {"name": "r²SCAN", "program": "our DFT code", "known_error": "On oxides and halides in our tests, it missed measured formation enthalpies by 0.07 eV per atom and volumes by 1% on average."}, "notes": ["A learned potential took the relaxation's first steps, and DFT finished it. No distortion of lower symmetry was looked for, except any that an order of spins or orbitals brings, so the crystal may be unstable against one.", "The values with spin–orbit coupling rest on a further run, with no atom moved. All the others leave it out. In our tests on six compounds, our DFT code and VASP differed by 0.01 eV per atom on average in the coupling's effect on the formation energy.", "The hull is built from a list of measured and predicted phases of these elements, in the same method. Most of those were relaxed by a learned potential and then loosely by DFT, which in a few left the potential's cell as it was.", "Our list of phases has no other structure of this formula, so none was compared.", "Nearly all the compounds of Fr from which the hull is built are copies of like elements' compounds, so a missing competing phase is likelier than usual.", "Francium has no stable isotope, so this crystal is radioactive.", "r²SCAN puts Cu's and Ag's filled d levels too high, so such a compound's gap is typically 1 to 2 eV too narrow, and can close.", "With spin–orbit coupling a gap in r²SCAN is usually too narrow, so it needn't be nearer the real one than the gap without."], "values": {"formation_energy_eV_per_atom": -2.124, "energy_above_hull_meV_per_atom": 42, "band_gap_eV": 1.95, "gap_is_direct": true, "least_direct_gap_eV": 1.95, "density_g_per_cm3": 7.86, "volume_Å3_per_atom": 18.16, "magnetic_order": "none", "formation_energy_with_spin_orbit_eV_per_atom": -2.136, "band_gap_with_spin_orbit_eV": 1.62, "least_direct_gap_with_spin_orbit_eV": 1.62, "dimensions_of_bonding": 3, "is_polar": false, "nearest_neighbours_Å": {"Ir–F": 2.03, "Ag–F": 2.46, "Fr–F": 3.19}, "neighbours": {"Fr": "12 F at 3.19 Å [FrF₁₂ cuboctahedron]", "Ag": "6 F at 2.46 Å [AgF₆ octahedron]", "Ir": "6 F at 2.03 Å [IrF₆ octahedron]", "F": "1 Ir at 2.03 Å, 1 Ag at 2.46 Å (Ir–F–Ag 180°) and 4 Fr at 3.19 Å"}, "shortest_distances_of_other_pairs_Å": {"Fr–Ag": 3.89, "Fr–Ir": 3.89}, "lowest_mixture_of_other_formulas": [{"formula": "Fr2IrF6", "space_group": "P-3m1", "share_of_atoms": 0.9, "formation_energy_eV_per_atom": -2.406, "structure_is_by_analogy": true}, {"formula": "Ag", "share_of_atoms": 0.1}], "energy_above_that_mixture_meV_per_atom": 42}, "structure": {"cell": {"a": 8.99}, "sites": [["Fr", "8c", 0.25, 0.25, 0.25], ["Ag", "4a", 0, 0, 0], ["Ir", "4b", 0.5, 0.5, 0.5], ["F", "24e", 0.2738, 0, 0]], "relaxed_in": "r²SCAN", "before_relaxation": {"source": "a guess, made by putting other elements into another crystal's structure, with its cell estimated from like compounds, by learned potentials and a fit to DFT's volumes", "space_group": "Fm-3m", "cell": {"a": 9.032}, "sites": [["Fr", "8c", 0.25, 0.25, 0.25], ["Ag", "4a", 0, 0, 0], ["Ir", "4b", 0.5, 0.5, 0.5], ["F", "24e", 0.2723, 0, 0]]}}, "notes_on_the_results": {"notes": ["Through its 6 F, Ag shares corners with 6 Ir. Through its 6 F, Ir shares corners with 6 Ag. That count leaves out Fr.", "The formation energy is relative to bcc Fr (a calculated form, as the solid has never been made), fcc Ag, fcc Ir and F₂ molecules.", "The relaxed crystal is itself among the listed phases, one built by analogy with a form of Cs₂AgIrF₆.", "No moments survive from a start with parallel spins.", "The band gap is direct, at X. The valence bands are as high at Γ, to within 0.01 eV."]}, "run_times": {"relaxation_and_ground_state": ["The learned potential PET-MAD, first guess at the structure, which DFT may not use (10 atoms): 16 s on 4 vCPUs (Intel Xeon).", "Our DFT code, r²SCAN single point, 3 runs (10 atoms): from 7 s (3×3×3 k-mesh) to 24 s (4×4×4 k-mesh, spin-polarised) on 4 vCPUs (Intel Xeon), summing to 46 s.", "Our DFT code, r²SCAN relaxation (10 atoms, 4×4×4 k-mesh, 4 steps): 23 s on 4 vCPUs (Intel Xeon).", "Our DFT code, r²SCAN single point with band energies, 3 runs (10 atoms, 4×4×4 k-mesh): from 12 s (bands at 13 k-points) to 15 s (bands at 32 k-points) on 4 vCPUs (Intel Xeon), summing to 40 s.", "Our DFT code, r²SCAN+SOC single point with band energies (10 atoms, 3×3×3 k-mesh, bands at 7 k-points): 54 s on 4 vCPUs (Intel Xeon).", "Our DFT code, r²SCAN+SOC single point with band energies (10 atoms, 3×3×3 k-mesh, with a search for the band edges over many further k-points): 48 s on 16 vCPUs (Intel Xeon).", "Together these used 25 vCPU-minutes."]}}